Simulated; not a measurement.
{"property": "how strain changes a point defect's energies", "host": "silicon", "formula": "Si", "defect": "Au on a site of Si paired with an interstitial O", "symbol": "Au_Si–O_i", "method": "Plane-wave PAW DFT, in a supercell of 256 sites with one k-point away from Γ, Gaussian smearing of 0.01 eV and no symmetry, at 0 K and without vibrations, dispersion or spin–orbit coupling. Each charge starts from its own lowest site, structure and spin, which a search of many sites, rebonded shapes and random moves had found in r²SCAN and HSE06, without strain and with an older build. HSE06 relaxed the atoms to 0.005 eV/Å without strain, and to 0.01 at each strain of the series. DD-r²SCAN and r²SCAN each moved the atoms again, without strain. Each method has its own lattice and elastic constants, and its cutoff's middle is 510 eV in HSE06, 570 eV in DD-r²SCAN and 570 eV in r²SCAN. DD-r²SCAN is a dielectric-dependent global hybrid on r²SCAN, whose 8.5% of exact exchange is the inverse of r²SCAN's optical permittivity. G₀W₀ gives only the slope of the host's gap, on r²SCAN's orbitals and lattice and among 6×6×6 k-points, and warned that its gap or screening isn't converged. Each relaxed cell was searched for lower electronic states, with an open shell's net spin held. A strained one starts from the unstrained structure and magnetic order, so another form may come lower under strain. Dipoles come from the stress less the perfect supercell's, averaged over the defect's own symmetry. Charged formation energies have Kumagai and Oba's correction, with r²SCAN's static permittivity and its slope in the strain. Their dipoles take the band edge's own slope, in place of the program's estimated offset.", "known_error": "Against measurements, and as a share of their mean size, HSE06 missed the volumes of 12 dopants in Si, Ge, GaAs and diamond by 20% on average, the pressure shifts of 16 levels in Si, Ge, GaAs and InP by 19%, and the traceless dipoles of 6 defects in Si and diamond by 26%, with every clear sign right. Most of those levels' shifts are largely the band's own. No other host was checked, and so no oxide or nitride.", "definitions": "Strain and stress are positive in tension. The conventional cell's a lies along x and its b in the plane of x and y, and tensors are listed as xx, yy, zz, yz, xz and xy. The elastic dipole is minus the formation energy's slope in the strain, with the atoms' chemical potentials fixed. The relaxation volume is that energy's slope in the pressure, where 1 Å³ is 6.24 meV/GPa. It's the crystal's change of volume at a fixed number of sites. An atom's listed neighbours are only its nearest, and may leave out bonds that are over about a tenth longer. A charged defect's values depend on where its electrons go, and have the Fermi level tied to the valence band's top unless they name the conduction band. Where a strain splits either edge, dipoles and slopes take its mean, while the series takes the highest valence state and the lowest conduction one. Under biaxial strain the crystal is a film on the named plane with a free face, and under uniaxial stress a bar along the named direction with free sides, both by linear elasticity. Slopes are for the printed orientation under each equivalent plane or direction. The series takes at each sign the one that lowers the energy most, as if the defect could turn. Each charge is oriented and turned by itself, so the difference of two charges' printed slopes needn't be a level's.", "notes": [], "host_crystal": {"space_group": "Fd-3m", "a_b_c_Å": {"HSE06": [5.439, 5.439, 5.439], "DD-r²SCAN": [5.438, 5.438, 5.438], "r²SCAN": [5.444, 5.444, 5.444]}, "volume_per_atom_Å3": {"HSE06": 20.11, "DD-r²SCAN": 20.1, "r²SCAN": 20.17}, "bulk_modulus_GPa": {"HSE06": 98, "DD-r²SCAN": 99, "r²SCAN": 97}, "elastic_constants_in_HSE06_GPa": {"C11": 169, "C12": 63, "C44": 81}, "band_gap_eV": {"HSE06": 1.14, "DD-r²SCAN": 1.13, "r²SCAN": 0.77}, "gap_under_pressure_meV_per_GPa": {"HSE06": -17.8, "DD-r²SCAN": -17.0, "r²SCAN": -17.7, "G₀W₀": -15.4}, "dipole_to_add_per_unit_charge_for_the_conduction_band_in_HSE06_eV": [-1.7, -1.7, -1.7, 0.0, 0.0, 0.0]}, "states": [{"charge": 1, "net_spin_μB": 0, "structure_in_HSE06": {"point_group_within_0.04_Å": "m", "in_words": "One Au has 4 Si at 2.38 to 2.45 Å and 1 O at 2.84 Å, and lies 0.23 Å from a site of Si, which in the perfect crystal has 4 neighbours at a mean 2.35 Å. One O lies between the sites, with 2 Si at 1.62 to 1.64 Å. The host's other largest moves are Si by 0.57 Å.", "nearest_atoms_Å": ["Au -0.25 -0.99 0.99", "O 0.25 0.99 -0.99", "Si 1.47 0.24 -0.24", "Si -0.49 2.02 -2.02", "Si 1.35 -2.23 2.23", "Si -1.80 0.52 2.13", "Si -1.80 -2.13 -0.52"]}, "Bader_charges_and_volumes_in_HSE06": "Au -1.16 e and 28.4 Å³; O -1.70 e and 15.7 Å³", "elastic_dipole_eV": {"HSE06": [17.6, 3.6, 3.6, -4.2, 6.0, -6.0], "DD-r²SCAN": [17.4, 3.6, 3.6, -4.4, 6.1, -6.1], "r²SCAN": [16.9, 3.8, 3.8, -4.3, 6.1, -6.1]}, "relaxation_volume_Å3": {"HSE06": 13.5, "DD-r²SCAN": 13.3, "r²SCAN": 13.5}, "relaxation_volume_with_the_Fermi_level_at_the_conduction_band_Å3": {"HSE06": 10.7, "DD-r²SCAN": 10.6, "r²SCAN": 10.7}, "slopes_of_the_formation_energy": {"meV_per_%_of_biaxial_strain": {"(0 0 1), (0 1 0)": {"HSE06": -186, "DD-r²SCAN": -184, "r²SCAN": -179}, "(1 0 0)": {"HSE06": 59, "DD-r²SCAN": 55, "r²SCAN": 48}}, "meV_per_%_of_strain_under_uniaxial_stress": {"[1 1 0], [1 0 -1]": {"HSE06": -23, "DD-r²SCAN": -21, "r²SCAN": -20}, "[1 -1 0], [1 0 1]": {"HSE06": -151, "DD-r²SCAN": -151, "r²SCAN": -149}, "[0 1 1]": {"HSE06": 72, "DD-r²SCAN": 72, "r²SCAN": 69}, "[0 1 -1]": {"HSE06": -17, "DD-r²SCAN": -20, "r²SCAN": -24}}}}, {"charge": 0, "net_spin_μB": 1, "structure_in_HSE06": {"point_group_within_0.04_Å": "m", "in_words": "One O lies between the sites, with 2 Si at 1.62 to 1.63 Å. One Au has 4 Si at 2.37 to 2.43 Å, and lies 0.21 Å from a site of Si, which in the perfect crystal has 4 neighbours at a mean 2.35 Å. The host's other largest moves are Si by 0.58 Å. The largest moments, in μB, are 0.18 on Au, 0.15 on Si and 0.15 on Si.", "nearest_atoms_Å": ["Au 0.28 0.99 -0.99", "O -0.28 -0.99 0.99", "Si -1.46 -0.20 0.20", "Si 0.48 -2.01 2.00", "Si -1.34 2.20 -2.20", "Si 1.72 -0.56 -2.19", "Si 1.72 2.19 0.55"]}, "Bader_charges_and_volumes_in_HSE06": "O -1.71 e and 15.7 Å³; Au -1.21 e and 28.4 Å³", "elastic_dipole_eV": {"HSE06": [15.2, 4.9, 4.9, 0.1, 6.1, -6.1], "DD-r²SCAN": [15.1, 4.9, 4.9, -0.2, 6.2, -6.2], "r²SCAN": [14.7, 4.9, 4.9, -0.3, 6.1, -6.1]}, "relaxation_volume_Å3": {"HSE06": 13.7, "DD-r²SCAN": 13.4, "r²SCAN": 13.5}, "slopes_of_the_formation_energy": {"meV_per_%_of_biaxial_strain": {"(0 0 1), (0 1 0)": {"HSE06": -165, "DD-r²SCAN": -164, "r²SCAN": -160}, "(1 0 0)": {"HSE06": 15, "DD-r²SCAN": 13, "r²SCAN": 9}}, "meV_per_%_of_strain_under_uniaxial_stress": {"[1 1 0], [1 0 -1]": {"HSE06": -13, "DD-r²SCAN": -11, "r²SCAN": -10}, "[1 -1 0], [1 0 1]": {"HSE06": -142, "DD-r²SCAN": -143, "r²SCAN": -140}, "[0 1 1]": {"HSE06": 6, "DD-r²SCAN": 8, "r²SCAN": 7}, "[0 1 -1]": {"HSE06": 7, "DD-r²SCAN": 5, "r²SCAN": 1}}}}, {"charge": -1, "net_spin_μB": 0, "structure_in_HSE06": {"point_group_within_0.04_Å": "m", "in_words": "One Au has 4 Si at 2.35 to 2.39 Å, and lies 0.22 Å from a site of Si, which in the perfect crystal has 4 neighbours at a mean 2.35 Å. One O lies between the sites, with 2 Si at 1.62 Å. One Si has 1 O at 1.62 Å, 2 Si at 2.33 Å and 1 Au at 2.39 Å, and lies 0.60 Å from a site of Si, which in the perfect crystal has 4 neighbours at a mean 2.35 Å.", "nearest_atoms_Å": ["Au -1.04 1.04 -0.81", "Si 0.10 -0.10 0.96", "O 0.94 -0.94 -0.15", "Si 1.94 -1.94 -0.94", "Si -1.03 -1.78 2.11", "Si 1.78 1.03 2.11", "Si -2.21 2.22 0.85", "Si -2.29 -0.54 -2.10", "Si 0.53 2.30 -2.10"]}, "Bader_charges_and_volumes_in_HSE06": "Au -1.31 e and 28.4 Å³; O -1.71 e and 15.6 Å³; Si +1.21 e and 13.5 Å³", "elastic_dipole_eV": {"HSE06": [5.8, 5.8, 12.6, 6.0, -6.0, 4.2], "DD-r²SCAN": [5.8, 5.8, 12.4, 6.2, -6.2, 4.0], "r²SCAN": [5.8, 5.8, 12.2, 6.2, -6.2, 3.8]}, "relaxation_volume_Å3": {"HSE06": 13.1, "DD-r²SCAN": 13.0, "r²SCAN": 13.1}, "relaxation_volume_with_the_Fermi_level_at_the_conduction_band_Å3": {"HSE06": 16.0, "DD-r²SCAN": 15.7, "r²SCAN": 15.9}, "slopes_of_the_formation_energy": {"meV_per_%_of_biaxial_strain": {"(0 0 1)": {"HSE06": -22, "DD-r²SCAN": -24, "r²SCAN": -27}, "(0 1 0), (1 0 0)": {"HSE06": -141, "DD-r²SCAN": -140, "r²SCAN": -137}}, "meV_per_%_of_strain_under_uniaxial_stress": {"[1 1 0]": {"HSE06": -55, "DD-r²SCAN": -54, "r²SCAN": -52}, "[1 -1 0]": {"HSE06": 35, "DD-r²SCAN": 31, "r²SCAN": 27}, "[1 0 -1], [0 1 1]": {"HSE06": -130, "DD-r²SCAN": -132, "r²SCAN": -130}, "[1 0 1], [0 1 -1]": {"HSE06": -1, "DD-r²SCAN": 1, "r²SCAN": 1}}}}], "levels": [{"transition": "(+1/0)", "above_the_valence_band_eV": {"HSE06": 0.3, "DD-r²SCAN": 0.27, "r²SCAN": 0.14}, "growth_of_its_distance_from_the_valence_band_meV_per_GPa": {"HSE06": 1, "DD-r²SCAN": 1, "r²SCAN": 0}, "growth_of_its_distance_from_the_conduction_band_meV_per_GPa": {"HSE06": -19, "DD-r²SCAN": -18, "r²SCAN": -18}}, {"transition": "(0/-1)", "above_the_valence_band_eV": {"HSE06": 0.72, "DD-r²SCAN": 0.72, "r²SCAN": 0.55}, "growth_of_its_distance_from_the_valence_band_meV_per_GPa": {"HSE06": -3, "DD-r²SCAN": -3, "r²SCAN": -3}, "growth_of_its_distance_from_the_conduction_band_meV_per_GPa": {"HSE06": -15, "DD-r²SCAN": -14, "r²SCAN": -15}}], "agreement_of_the_methods": "Each of the defect's volumes and slopes has 3 methods. Of the 22 that aren't close to zero, they agree on every sign, and their range is a median 4% of the largest size.", "series_in_HSE06": {"hydrostatic_pressure": {"volume_change_%": [-1.5, 0.0, 1.5], "pressure_GPa": [1.52, 0.0, -1.42], "band_gap_eV": [1.109, 1.136, 1.162], "charge_+1": {"change_in_formation_energy_meV": [126, 0, -123], "the_same_at_the_conduction_band_meV": [99, 0, -97], "mean_distance_from_Au_to_its_4_nearest_Si_Å": [2.418, 2.429, 2.441], "mean_distance_from_O_to_its_2_nearest_Si_Å": [1.625, 1.626, 1.628]}, "charge_0": {"change_in_formation_energy_meV": [127, 0, -124], "mean_distance_from_O_to_its_2_nearest_Si_Å": [1.622, 1.624, 1.625], "mean_distance_from_Au_to_its_4_nearest_Si_Å": [2.398, 2.409, 2.419]}, "charge_-1": {"change_in_formation_energy_meV": [121, 0, -120], "mean_distance_from_Au_to_its_4_nearest_Si_Å": [2.37, 2.38, 2.389], "mean_distance_from_O_to_its_2_nearest_Si_Å": [1.62, 1.621, 1.623]}, "(+1/0)_above_the_valence_band_eV": [0.302, 0.301, 0.3], "(0/-1)_above_the_valence_band_eV": [0.718, 0.724, 0.728]}, "biaxial_strain_on_(0 0 1)_unless_another_is_named": {"strain_%": [-2.0, -1.0, 0.0, 1.0, 2.0], "stress_GPa": [-3.92, -1.9, 0.0, 1.8, 3.49], "volume_change_per_unit_strain": 1.26, "band_gap_eV": [0.89, 1.015, 1.136, 0.965, 0.8], "rise_of_the_valence_top_beyond_its_mean_slope_meV": [97, 46, 0, 86, 169], "what_spin–orbit_coupling_would_add_to_that_rise_meV": [0, 0, 0, -14, -15], "charge_+1": {"plane": ["(1 0 0)", "(1 0 0)", null, "(0 0 1)", "(0 0 1)"], "change_in_formation_energy_meV": [-64, -23, 0, -103, -212], "the_same_at_the_conduction_band_meV": [-310, -144, 0, -274, -548], "mean_distance_from_Au_to_its_4_nearest_Si_Å": [2.413, 2.421, 2.429, 2.439, 2.45], "mean_distance_from_O_to_its_2_nearest_Si_Å": [1.625, 1.626, 1.626, 1.628, 1.63]}, "charge_0": {"plane": ["(1 0 0)", "(1 0 0)", null, "(0 0 1)", "(0 0 1)"], "change_in_formation_energy_meV": [-60, -22, 0, -172, -358], "mean_distance_from_O_to_its_2_nearest_Si_Å": [1.622, 1.623, 1.624, 1.625, 1.626], "mean_distance_from_Au_to_its_4_nearest_Si_Å": [2.394, 2.401, 2.409, 2.418, 2.427]}, "charge_-1": {"plane": ["(0 0 1)", "(0 0 1)", null, "(0 1 0)", "(0 1 0)"], "change_in_formation_energy_meV": [-76, -30, 0, -254, -542], "mean_distance_from_Au_to_its_4_nearest_Si_Å": [2.367, 2.373, 2.38, 2.388, 2.396], "mean_distance_from_O_to_its_2_nearest_Si_Å": [1.62, 1.62, 1.621, 1.622, 1.622]}, "(+1/0)_above_the_valence_band_eV": [0.305, 0.302, 0.301, 0.231, 0.155], "(0/-1)_above_the_valence_band_eV": [0.708, 0.717, 0.724, 0.643, 0.54]}, "uniaxial_stress_along_[1 1 0]_unless_another_is_named": {"strain_%": [-1.0, 0.0, 1.0], "stress_GPa": [-1.76, 0.0, 1.7], "volume_change_per_unit_strain": 0.59, "band_gap_eV": [1.027, 1.136, 1.048], "rise_of_the_valence_top_beyond_its_mean_slope_meV": [74, 0, 40], "what_spin–orbit_coupling_would_add_to_that_rise_meV": [-13, 0, -5], "charge_+1": {"direction": ["[0 1 1]", null, "[1 -1 0]"], "change_in_formation_energy_meV": [-5, 0, -120], "the_same_at_the_conduction_band_meV": [-114, 0, -208], "mean_distance_from_Au_to_its_4_nearest_Si_Å": [2.425, 2.429, 2.434], "mean_distance_from_O_to_its_2_nearest_Si_Å": [1.626, 1.626, 1.626]}, "charge_0": {"direction": ["[0 1 -1]", null, "[1 -1 0]"], "change_in_formation_energy_meV": [-11, 0, -149], "mean_distance_from_O_to_its_2_nearest_Si_Å": [1.623, 1.624, 1.624], "mean_distance_from_Au_to_its_4_nearest_Si_Å": [2.406, 2.409, 2.413]}, "charge_-1": {"direction": ["[1 -1 0]", null, "[1 0 -1]"], "change_in_formation_energy_meV": [-113, 0, -174], "mean_distance_from_Au_to_its_4_nearest_Si_Å": [2.377, 2.38, 2.383], "mean_distance_from_O_to_its_2_nearest_Si_Å": [1.621, 1.621, 1.622]}, "(+1/0)_above_the_valence_band_eV": [0.294, 0.301, 0.272], "(0/-1)_above_the_valence_band_eV": [0.622, 0.724, 0.698]}}, "run_times": ["HSE06 relaxation and search for lower states of the perfect supercell, in the DFT code (256 atoms): 48 s on one H200.", "HSE06 relaxation and search for lower states, in the DFT code, 3 runs (257 atoms): 63 to 78 s each on one H100.", "HSE06 relaxations and searches for lower states under strain of the perfect supercell, in the DFT code, 7 runs (256 atoms): 78 to 147 s each on one H200.", "HSE06 relaxations and searches for lower states under strain, in the DFT code, 3 runs (257 atoms): 415 to 477 s each on one H100.", "HSE06 relaxations and searches for lower states under strain of the perfect supercell, in the DFT code (256 atoms): 84 s on one H100.", "DD-r²SCAN relaxation and search for lower states of the perfect supercell, in the DFT code (256 atoms): 62 s on one H200.", "DD-r²SCAN relaxation and search for lower states, in the DFT code, 3 runs (257 atoms): 76 to 99 s each on one H100.", "r²SCAN relaxation and search for lower states of the perfect supercell, in the DFT code (256 atoms): 229 s on 16 vCPUs (AMD EPYC).", "r²SCAN relaxation and search for lower states, in the DFT code, 3 runs (257 atoms): 388 to 1,145 s each on 16 vCPUs (AMD EPYC, AMD EPYC 9755)."]}